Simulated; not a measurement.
{"formula": "K3LiAs2O7", "space_group": "C222_1", "property": "effective masses", "method": {"name": "r²SCAN without spin–orbit coupling or phonons, as the bare bands' conductivity masses, averaged over each edge's carriers at 300 K", "program": "The DFT code and BoltzTraP2 26.3.1", "known_error": "We have no test on bands as narrow as its holes', whose masses depend strongly on the functional, and whose real carriers often hop as small polarons, while in our tests the electrons' masses of 12 semiconductors were 8% off HSE06's."}, "notes": ["A carrier's mass is the harmonic mean over directions.", "The distance to the next band is the least at one k-point, among the states within 0.1 eV of the edge.", "A density-of-states mass gives the effective density of states at 300 K, and can lie under the conductivity mass where a band isn't parabolic.", "Values are capped at 50 mₑ. A heavier mass is only rough, and the interpolation's noise can make it far too light.", "Coordinates of k are in the reciprocal axes of the conventional cell.", "The remaining notes are on the crystal's structure and ground state.", "The gap in r²SCAN is typically 20 to 30% too narrow, by our tests."], "structure": {"cell": {"a": 6.222, "b": 9.617, "c": 13.626}, "sites": [["K", "4a", 0.1428, 0, 0], ["K", "8c", 0.1247, 0.3407, 0.1246], ["Li", "4b", 0, 0.984, 0.25], ["As", "8c", 0.1401, 0.3114, 0.8479], ["O", "4b", 0, 0.6057, 0.25], ["O", "8c", 0.0276, 0.3191, 0.557], ["O", "8c", 0.1395, 0.0891, 0.3581], ["O", "8c", 0.2001, 0.1486, 0.814]], "relaxed_in": "r²SCAN", "starting_structure": "a guess, made by putting other elements into another crystal's structure, and relaxing or resizing it with learned potentials"}, "values": {"electron_mass_mₑ": 0.55, "electron_masses_by_direction_mₑ": {"along c": 0.53, "along a": 0.55, "along b": 0.57}, "electron_density_of_states_mass_mₑ": 0.54, "effective_density_of_conduction_states_at_300_K_per_cm3": 1e+19, "conduction_bottom_at": "Γ", "distance_to_the_next_conduction_band_eV": 0.61, "hole_mass_mₑ": 20, "hole_masses_by_direction_mₑ": {"along c": 10, "along a": 30, "along b": "over 50"}, "hole_density_of_states_mass_mₑ": 16, "effective_density_of_valence_states_at_300_K_per_cm3": 1.6e+21, "valence_top_at": "near k = (0.35, 0, 0)", "distance_to_the_next_valence_band_eV": 0.0}, "ground_state": {"method": "r²SCAN", "program": "dft", "energy_above_hull_meV_per_atom": 0, "magnetic_order": "none"}, "notes_on_the_results": {"notes": ["Holes, whose edge lies at a point near k = (0.35, 0, 0): 10.0 mₑ along c, 30.0 along a and 72 along b, with a harmonic mean of 20.4. Their density-of-states mass, with all bands and valleys, is 15.9 mₑ. At the edge's own wavevector, the next band lies 0.10 eV lower. Among the states within 0.1 eV of the edge, that vertical distance falls to zero."]}, "run_times": {"this_property": ["r²SCAN single point with band energies, 6 runs (26 atoms, 24 k-points): from 6 s (bands at 32 k-points) to 1.9 min (bands at 320 k-points) on 16 vCPUs, summing to 5.1 min.", "r²SCAN single point with band energies (26 atoms, 24 k-points, bands at 1 k-point): 17 s on 4 vCPUs (Intel Xeon).", "BoltzTraP2, band interpolation and Boltzmann transport (26 atoms, 10 bands, 305 irreducible k-points): 12 s on 4 vCPUs (AMD EPYC).", "Together these used 84 vCPU-minutes."]}}